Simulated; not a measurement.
{"material": "P4/mmm NbIr(101) on R-3 NaBiO₃(0001)", "family": "metals on semiconductors and insulators", "design": {"substrate": "NaBiO3", "film": "NbIr", "fit": 1}, "method": "One abrupt interface between two stoichiometric slabs in vacuum, at 0 K, with the film strained to the substrate. Indices are on the axes of each space group's standard setting. Each crystal was relaxed beforehand in r²SCAN+rVV10 in VASP. The learned potential PET-MAD ranked its faces and endings, and with D3 chose the arrangement, and but for magnetic metals and some other magnets set the film's thinning and inner displacements and each slab's far face, which DFT holds as they are. r²SCAN+rVV10 in our DFT code (PAW, 480 eV, dipole correction) relaxed up to 6 Å on each side of the interface, and the same atoms of each slab alone, for up to three pairs of endings. The values are those of the pair with the highest work of separation less the cost of its two cuts, which is the potential's less what the bare slabs gain in DFT. Band edges are those of the unstrained bulk crystals in HSE06, plus any spin–orbit shift from r²SCAN in VASP, lined up by the atoms' potentials in each slab's middle, and followed to the interface along any field there.", "check_against_measurements": {"summary": "The barriers were compared with published measurements on 249 pairs, whatever face was measured and with a pair's two barriers related by its measured gap, and were 0.45 eV off for electrons and 0.53 for holes (root mean square), with the largest misses on wide gaps. Their differences between two substrates under one metal beat predicting none, though for electrons only narrowly without the gaps of over 5 eV, but those between two metals on one substrate didn't: they were 0.44 eV off against 0.38, though 70% of those measured at 0.2 eV or more had the right sign. The works were compared with those of 62 pairs, mostly from liquid drops on ceramics or glass and then raised by 28% (the median by which the solid metals' calculated surface energies exceed their liquids' measured surface tensions), and were 0.76 J/m² too high on average, most of all on nitrides, SiC and diamond, and their differences were worse than predicting none (1.04 against 0.54 J/m²). The dipole is unchecked. Where two metals' barriers were calculated to differ by 0.65 eV or more, the measured difference was typically a third of that, so a ranking of metals is the calculation's, and may not hold in real contacts. The 25 electron barriers that were calculated at 0.6 eV or less, with 1.5 eV or more for holes, were 0.5 eV too low on average. About a fifth of the library was added after this comparison: most of its magnets, ordered alloys and semimetals, every crystal of over 24 atoms, and those with Pr, Nd or a noble gas. Eleven electron barriers with those metals, seven of them Cr's, were then 0.77 eV off, or 0.43 without Cr on BN, which was 2.2 eV too low. Three more were stopped unfinished.", "properties": {"electron barrier": {"bar": "missed, with an error in a change of substrate of 0.63 eV, against a bar of 0.40 and 1.31 for predicting no change", "least_change_taken_as_resolved": "0.65 eV"}, "hole barrier": {"bar": "missed, with an error in a change of substrate of 0.80 eV, against a bar of 0.40 and 1.71 for predicting no change", "least_change_taken_as_resolved": "0.8 eV"}}, "failed": {"a barrier's change between two metals on one substrate": "an error of 0.44 eV, against a bar of 0.40 and 0.38 for predicting no change", "work of separation": "an error in a change of 1.04 J/m², against a bar of 0.45 and 0.54 for predicting no change"}}, "known_limit": "Against measurements of liquid metals on crystals with a gap, this method's works of separation did worse than predicting no change. They are those of ideal, clean faces, and can be many times the measured ones, above all on diamond, SiC and nitrides. Our DFT code often warns that a k-mesh, which is shifted off Γ, lacks the crystal's symmetry. For 107 bulk crystals with that warning, the HSE06 gaps were within 0.1 eV of VASP's. Its effect on the slabs is untested.", "warnings": ["Nothing tests how far the two crystals would react in time, or whether this interface could be grown. Other faces, endings or oxygen contents can give very different values."], "caution": "Some of these results are doubtful; see the notes after them.", "substrate": {"formula": "NaBiO3", "space_group": "R-3", "lattice_lengths_A": [5.579, 5.579, 15.631], "face": "(0001)", "cells_in_the_ending": 1, "outer_planes_before_relaxing": "Na, O₃ at 1.0 Å, Bi at 2.0 Å, Bi at 2.4 Å", "on_the_relaxed_bare_face": "each element's outermost atom lies at a depth of 0.0 Å for Na, 0.7 Å for O and 1.8 Å for Bi", "hse06_gap_eV": 2.64, "r2scan_rvv10_gap_without_spin_orbit_coupling_eV": 1.68, "spin_orbit_coupling_included": true, "bare_ionisation_energy_eV": 6.86, "bare_electron_affinity_eV": 4.23}, "film": {"formula": "NbIr", "space_group": "P4/mmm", "lattice_lengths_A": [2.853, 2.853, 3.857], "face": "(101)", "cells_in_the_ending": 1, "outer_planes_before_relaxing": "NbIr, NbIr at 2.3 Å", "on_the_relaxed_bare_face": "each element's outermost atom lies at a depth of 0.0 Å for Nb and 0.2 Å for Ir", "note": "The lattice lengths are the unstrained crystal's, and the bare levels the strained film's.", "bare_work_function_eV": 4.44}, "fit": "2 cells of NbIr(101) on 1 of NaBiO₃(0001), with [11-1] along [1-210], in 27.0 Å² and 64 atoms; the film is strained by +0.7% and −2.2% in the plane and +0.7% along its normal", "values": {"electron_barrier_eV": -0.55, "hole_barrier_eV": 3.18, "work_of_separation_J_per_m2": 4.97, "shortest_distance_across_A": 2.05, "interface_dipole_eV": 0.75}, "standard_errors": {"electron_barrier_eV": 0.55, "hole_barrier_eV": 0.55, "interface_dipole_eV": 0.55}, "definitions": {"electron_barrier_eV": "The substrate's conduction edge less the Fermi level.", "hole_barrier_eV": "The Fermi level less the substrate's valence edge.", "work_of_separation_J_per_m2": "The energy to part the interface into two relaxed slabs, with the film still strained.", "shortest_distance_across_A": "The shortest distance between an atom of the substrate and one of the film.", "interface_dipole_eV": "How far joining raises the film's levels against the substrate's, from where a common vacuum level puts them.", "standard_errors": "Rough allowances for tied endings, a field in a slab, charge in r²SCAN's bands or a semimetal's gap on the k-mesh. They aren't statistical, and leave out the method's own error."}, "search": ["the learned potential PET-MAD, with D3's dispersion, relaxed 32 placings, and has a work of separation of 5.05 J/m² for this one", "NaBiO₃ ends, before relaxing and in one cell of its face, in Na, O₃ at 1.0 Å, Bi at 2.0 Å, Bi at 2.4 Å", "NbIr ends, before relaxing and in one cell of its face, in NbIr, NbIr at 2.3 Å", "NbIr's (101) is (111) on the fcc-like axes that are often used for it"], "other_endings": [], "bonding": "shortest distance across 2.05 Å (Ir–O, the film's atom first); contacts within 1.17 times their covalent radii and 0.7 Å of both atoms' shortest: Ir–O 7.4 per nm² at 2.05–2.06 Å, Nb–O 22.3 per nm² at 2.13–2.29 Å", "structure": {"cell_A": [[5.579, 0.0, 0.0], [-2.79, 4.832, 0.0], [0.0, 0.0, 46.08]], "symbols": "Na O O O Bi Bi O O O Na Na O O O Bi Bi O O O Na Na O O O Bi Bi O O O Na Na O O O Bi Bi O O O Na Nb Ir Nb Ir Nb Ir Nb Ir Nb Ir Nb Ir Nb Ir Nb Ir Nb Ir Nb Ir Nb Ir Nb Ir", "substrate_atoms": 40, "positions_from_the_learned_potential_A": [[2.79, 4.83, 6.6], [3.81, 2.98, 7.33], [1.09, 1.81, 7.33], [3.47, 0.04, 7.33], [0.0, 3.22, 8.42], [2.79, 1.61, 8.59], [-1.0, 1.85, 9.7], [1.69, 3.04, 9.7], [-0.68, 4.78, 9.7], [2.79, 4.83, 10.72], [-0.0, 3.22, 11.59], [0.97, 1.36, 12.58], [3.92, 0.16, 12.58], [3.48, 3.31, 12.58], [2.79, 1.61, 13.59], [-0.0, 0.0, 13.94], [1.82, 0.25, 14.95], [4.45, 1.45, 14.95], [2.1, 3.13, 14.95], [0.0, 3.22, 15.94], [2.79, 1.61, 16.8], [0.97, 4.58, 17.79], [-1.66, 3.38, 17.79], [0.69, 1.7, 17.79], [-0.0, 0.0, 18.8], [0.0, 3.22, 19.15], [1.82, 3.47, 20.16], [-1.13, 4.67, 20.16], [-0.69, 1.52, 20.16], [2.78, 1.61, 21.08], [0.04, 0.03, 21.86], [-1.86, 3.27, 23.36], [1.15, 1.7, 23.0], [3.81, 0.25, 23.25], [0.16, 3.23, 24.04], [2.85, 1.65, 24.47], [-0.81, 1.67, 25.97], [1.61, 3.52, 26.52], [-0.62, 4.71, 26.5], [-2.56, 4.77, 25.06], [3.46, 0.8, 39.48], [2.05, 3.2, 39.42], [3.02, 4.26, 37.16], [0.27, 4.25, 37.22], [-1.03, 3.38, 34.86], [1.76, 3.38, 34.86], [4.64, 0.11, 32.55], [3.24, 2.53, 32.55], [-2.21, 4.07, 30.36], [0.56, 4.08, 30.04], [3.96, 0.48, 27.62], [2.7, 2.84, 28.16], [-0.73, 3.22, 39.48], [0.66, 0.79, 39.42], [1.63, 1.85, 37.16], [4.46, 1.83, 37.22], [3.16, 0.97, 34.86], [0.37, 0.97, 34.86], [0.45, 2.53, 32.55], [1.85, 0.11, 32.55], [1.98, 1.65, 30.36], [-0.82, 1.66, 30.01], [-0.19, 2.89, 27.58], [1.1, 0.54, 28.17]], "relaxed_positions_A": [[2.79, 4.83, 6.6], [3.81, 2.98, 7.33], [1.09, 1.81, 7.33], [3.47, 0.04, 7.33], [0.0, 3.22, 8.42], [2.79, 1.61, 8.59], [-1.0, 1.85, 9.7], [1.69, 3.04, 9.7], [-0.68, 4.78, 9.7], [2.79, 4.83, 10.72], [0.0, 3.22, 11.59], [0.97, 1.36, 12.58], [3.92, 0.16, 12.58], [3.48, 3.31, 12.58], [2.79, 1.61, 13.59], [0.0, 0.0, 13.94], [1.82, 0.25, 14.95], [4.45, 1.45, 14.95], [2.1, 3.13, 14.95], [0.0, 3.22, 15.94], [2.79, 1.61, 16.8], [0.97, 4.58, 17.79], [-1.66, 3.38, 17.79], [0.69, 1.7, 17.79], [0.0, 0.0, 18.8], [0.0, 3.22, 19.15], [1.82, 3.47, 20.16], [-1.13, 4.67, 20.16], [-0.69, 1.52, 20.16], [2.78, 1.6, 21.15], [0.05, 0.03, 21.89], [-1.86, 3.25, 23.39], [1.15, 1.7, 23.02], [3.79, 0.27, 23.23], [0.17, 3.23, 24.05], [2.86, 1.64, 24.5], [-0.79, 1.7, 25.92], [1.62, 3.52, 26.56], [-0.59, 4.69, 26.56], [-2.56, 4.77, 25.05], [3.43, 0.82, 39.46], [2.02, 3.22, 39.41], [2.99, 4.28, 37.14], [0.24, 4.26, 37.2], [-1.06, 3.4, 34.84], [1.73, 3.4, 34.84], [4.6, 0.13, 32.53], [3.21, 2.54, 32.53], [-2.28, 4.1, 30.32], [0.5, 4.11, 30.06], [3.99, 0.46, 27.67], [2.75, 2.81, 28.13], [-0.76, 3.23, 39.46], [0.63, 0.8, 39.41], [1.6, 1.86, 37.14], [4.42, 1.85, 37.2], [3.13, 0.98, 34.84], [0.34, 0.98, 34.84], [0.42, 2.54, 32.53], [1.82, 0.13, 32.53], [1.92, 1.68, 30.32], [-0.87, 1.69, 30.05], [-0.19, 2.85, 27.6], [1.07, 0.54, 28.13]], "largest_force_eV_per_A": 0.068}, "notes_on_the_results": {"warnings": ["The Fermi level has reached r²SCAN's own conduction band, whose carriers hold it back, so the barriers are less sure. The edges are read just behind the relaxed atoms.", "A negative barrier's size isn't reliable, since the edges were corrected after the charge had settled, and the k-mesh misses the band's extremum. It means that there is little or no barrier, and that the other is about the gap.", "The joined cell has rearranged, moving an atom of Na in NaBiO₃ by 1.3 Å, and another search could end elsewhere.", "The crystals have begun to react or mix, and the values include that. These atoms have lost at least half of their shortest bonds to their own crystal, and are bonded to the other: 2 O of NaBiO₃ (from Bi to Ir)."]}, "run_times": ["structure search with the learned potential PET-MAD and D3 (64 atoms): 207 s on 16 vCPUs (AMD EPYC).", "r²SCAN+rVV10 potentials and edges of a bulk crystal in our DFT code (10 atoms): 9 s on 16 vCPUs (AMD EPYC).", "HSE06 band edges of a bulk crystal in our DFT code (10 atoms): 9 s on 16 vCPUs (AMD EPYC).", "r²SCAN+rVV10 relaxation of a slab in our DFT code, 3 runs (24 to 64 atoms): 48 to 297 s each on 16 vCPUs (AMD EPYC, Intel Xeon).", "r²SCAN+rVV10 single point of a slab in our DFT code, 3 runs (24 to 64 atoms): 50 to 469 s each on 16 vCPUs (AMD EPYC, Intel Xeon)."]}